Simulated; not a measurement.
{"property": "segregation of a dopant, solute or vacancy to a planar fault", "host": "Cu", "host_structure": "fcc", "fault": "top of the slip by 1/6[1 1 -2] on (1 1 1)", "guest": "Zn on a site of Cu", "series": ["Guests on sites of Cu at the top of the slip by 1/6[1 1 -2] on (1 1 1) in fcc Cu"], "definition": "A segregation energy is that of the cell with the guest at a site, less that with it at the reference, 11.4 Å from the fault's middle. A negative one means that the fault binds the guest. The crystal has slipped by 0.53 of the vector, where its energy is highest, so a negative one lowers the barrier to slip.", "method": "r²SCAN, with plane waves and PAW, in a fixed periodic cell of 132 sites, in which the faults lie 23 Å apart and the guest 8.8 Å from its images. The learned potential PET-MAD, which knows no charge, relaxed 15 starts, with the guest or its neighbours pushed off each site. r²SCAN relaxed every atom, from each ideal site, keeping each start's symmetry, with each atomic plane's centre held sideways. The plane waves faded out smoothly about a cutoff of 450 eV, with Gaussian smearing of 0.2 eV, and energies are taken to zero width. It was relaxed on 4×4×1 k-points, and its energy is on 7×7×2. The DFT code's search for lower electronic states ran on each final structure, on the coarser mesh, and included magnetic ones. PBEsol and RPBE repeated the main sites as single points on r²SCAN's structures, at 360 and 360 eV. The structures were scaled by 0.997 for PBEsol and 1.027 for RPBE, which brings the pure host to that functional's own volume. There is no spin–orbit coupling, and no vibration or temperature. Neighbours are listed out to 3.08 Å, or to 1.22 times the nearest one's distance if that is more.", "known_errors": "These segregation energies haven't been checked against measurements. Wider or longer cells, or denser k-meshes, moved the energies of ten substitutional solutes in nonmagnetic elemental metals by 0.005 eV (5%) on average, and at most by 0.02. Larger cells weren't tried in compounds. A search with three times the starts and no symmetry changed one of 13 cases drawn at random, none of them an interstitial, by over 0.01 eV. That was Ni in TiN, by 0.06, which can leave its site in several directions. A metal's expansion is an estimate, corrected by the finer mesh's stress and a guessed stiffness, and can differ by 0.05 Å from its relaxed structure's.", "segregation_energy_on_the_site_nearest_the_fault's_middle_eV": {"r2SCAN": -0.029, "PBEsol": -0.033, "RPBE": -0.026}, "agreement": "The methods agree on the sign. They span 0.007, or 24% of their mean size.", "sites": [{"height_ang": -1.06, "segregation_energy_eV": {"r2SCAN": -0.029, "PBEsol": -0.033, "RPBE": -0.026}, "r2SCAN": {"without_the_guest": {"neighbours_ang": "2 Cu at 2.471, 9 Cu at 2.529, 1 Cu at 3.018, 1 Cu at 3.081", "bader_charge_e": 0.0}, "neighbours_ang": "2 Cu at 2.486, 6 Cu at 2.542, 3 Cu at 2.549, 1 Cu at 3.019", "move_off_the_site_ang": 0.0, "bader_charge_e": 0.24, "segregation_on_the_coarser_mesh_eV": -0.031}}, {"height_ang": -3.13, "segregation_energy_eV": {"r2SCAN": -0.004, "PBEsol": -0.005, "RPBE": -0.003}, "r2SCAN": {"without_the_guest": {"neighbours_ang": "12 Cu at 2.529", "bader_charge_e": 0.0}, "neighbours_ang": "6 Cu at 2.542, 6 Cu at 2.547", "move_off_the_site_ang": 0.0, "bader_charge_e": 0.24, "segregation_on_the_coarser_mesh_eV": -0.01}}, {"height_ang": -5.19, "segregation_energy_eV": {"r2SCAN": 0.001}, "r2SCAN": {"without_the_guest": {"neighbours_ang": "12 Cu at 2.528", "bader_charge_e": 0.0}, "neighbours_ang": "9 Cu at 2.543, 3 Cu at 2.546", "move_off_the_site_ang": 0.0, "bader_charge_e": 0.24, "segregation_on_the_coarser_mesh_eV": -0.004}}, {"height_ang": -9.32, "segregation_energy_eV": {"r2SCAN": 0.0}, "r2SCAN": {"without_the_guest": {"neighbours_ang": "12 Cu at 2.528", "bader_charge_e": 0.0}, "neighbours_ang": "6 Cu at 2.542, 6 Cu at 2.546", "move_off_the_site_ang": 0.0, "bader_charge_e": 0.24, "segregation_on_the_coarser_mesh_eV": -0.001}}, {"height_ang": -11.39, "role": "the reference", "stands_at_eV": 0.0, "r2SCAN": {"without_the_guest": {"neighbours_ang": "12 Cu at 2.528", "bader_charge_e": 0.0}, "neighbours_ang": "12 Cu at 2.544", "move_off_the_site_ang": 0.0, "bader_charge_e": 0.24}}], "change_in_the_fault's_energy_for_each_percent_of_those_sites_mJ_per_m2": {"about": "It's an estimate for dilute guests spread at random, with no segregation. One part sums the energies on the 6 atomic planes of Cu nearest the fault, and is uncertain by about 0.9, from the reference alone. The other is from the fault's own stress, as each per cent changes the lattice by +0.054%, taken as alike along all axes.", "r2SCAN": -1.4, "its_parts": {"from_the_sites": -1.8, "from_the_lattice": 0.4}}, "relaxation_volume_at_the_reference_from_the_cell's_pressure_r2SCAN_ang3": 1.8, "clean_fault_r2SCAN": {"energy_mJ_per_m2": 187, "expansion_along_the_normal_ang": 0.06, "volume_for_each_site_ang3": 11.46}, "perfect_crystal_r2SCAN": {"space_group": "Fm-3m (225)", "unstrained_cell_to_which_the_indices_refer": {"a_ang": 3.576, "b_ang": 3.576, "c_ang": 3.576, "alpha": 90.0, "beta": 90.0, "gamma": 90.0}, "bulk_modulus_at_fixed_shape_and_sites_GPa": 162}, "structures_r2SCAN": {"about": "The atoms are those nearest the guest, in Å from it, with z along the fault's normal.", "cell_ang": [[7.585, -4.379, 0.0], [0.0, 8.759, 0.0], [-0.594, -0.343, 22.775]], "at_a_height_of_-1.06_ang": ["Zn 0.000 0.000 0.000", "Cu -0.596 1.126 2.135", "Cu 0.677 -1.079 2.135", "Cu 1.271 -2.199 -0.003", "Cu -1.268 2.200 -0.003", "Cu -1.271 -2.202 -0.005", "Cu -2.542 0.000 -0.005", "Cu 1.274 2.203 -0.004", "Cu 2.544 0.002 -0.004", "Cu -1.271 -0.734 -2.083", "Cu 0.002 1.469 -2.083", "Cu 1.273 -0.733 -2.083", "Cu -1.859 -1.074 2.123", "Cu 1.938 1.119 2.125", "Cu 0.002 -2.919 -2.075", "Cu -2.527 1.461 -2.075", "Cu 2.530 1.460 -2.074", "Cu -0.593 -3.264 2.121", "Cu -3.123 1.118 2.121", "Cu 3.202 -1.073 2.122", "Cu 0.672 3.309 2.122", "Cu -0.593 -0.342 4.192", "Cu -1.859 3.309 2.122", "Cu 1.936 -3.264 2.122", "Cu -3.790 -2.188 -0.005", "Cu 0.002 -4.379 -0.004", "Cu -3.792 2.191 -0.004", "Cu -1.263 3.653 -2.073", "Cu 2.532 -2.920 -2.073", "Cu 3.797 -0.731 -2.073"], "at_the_reference": ["Zn 0.000 0.000 0.000", "Cu 1.271 2.201 0.000", "Cu 2.542 0.000 0.000", "Cu -1.271 -2.201 0.000", "Cu 1.271 -2.201 0.000", "Cu -2.542 0.000 0.000", "Cu -1.271 2.201 0.000", "Cu -1.271 -0.734 -2.080", "Cu -1.272 0.734 2.080", "Cu 0.000 1.468 -2.080", "Cu 0.000 -1.468 2.080", "Cu 1.272 -0.734 -2.080", "Cu 1.271 0.734 2.080", "Cu -2.528 -1.460 2.070", "Cu 2.528 1.460 -2.070", "Cu 2.528 -1.460 2.070", "Cu 0.000 -2.919 -2.070", "Cu 0.000 2.919 2.070", "Cu -2.528 1.460 -2.070", "Cu 3.793 2.190 0.000", "Cu 0.000 4.379 0.000", "Cu 3.793 -2.190 0.000", "Cu 3.795 -0.732 -2.069", "Cu -2.531 2.921 2.069", "Cu -1.264 3.653 -2.069", "Cu -1.264 -3.652 2.069", "Cu 1.264 3.652 -2.069", "Cu 1.264 -3.653 2.069", "Cu 2.531 -2.921 -2.069", "Cu -3.795 0.732 2.069"]}, "run_times": ["r²SCAN relaxation of the perfect crystal, in the DFT code (1 atoms): 12 s on 8 vCPUs (AMD EPYC).", "r²SCAN single points of the perfect crystal, in the DFT code (11 atoms): 170 s on 8 vCPUs (AMD EPYC).", "r²SCAN relaxations and single points along a slip, in the DFT code, 2 runs (11 atoms): 108 to 1,056 s each on 16 vCPUs (AMD EPYC).", "a search of a guest's sites and forms on the learned potential PET-MAD (132 atoms): 43 s on 16 vCPUs (Intel Xeon).", "r²SCAN runs of the wide cell without a guest, in the DFT code, 2 runs (132 atoms): 145 to 477 s each on 16 vCPUs (AMD EPYC).", "r²SCAN relaxation and single point of a guest at one site, in the DFT code, 5 runs (132 atoms): 777 to 1,366 s each on 16 vCPUs (AMD EPYC).", "PBEsol search for the perfect crystal's volume, in the DFT code (1 atoms): 4 s on 8 vCPUs (AMD EPYC).", "PBEsol single points on r²SCAN's structures, in the DFT code, 3 runs (132 atoms): 288 to 535 s each on 16 vCPUs (AMD EPYC).", "RPBE search for the perfect crystal's volume, in the DFT code (1 atoms): 6 s on 8 vCPUs (AMD EPYC).", "RPBE single points on r²SCAN's structures, in the DFT code, 3 runs (132 atoms): 382 to 665 s each on 16 vCPUs (AMD EPYC)."]}